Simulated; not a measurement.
{"material": "P-3m1 CaI₂(0001) on R-3m RbPrSe₂(0001)", "family": "junctions of semiconductors and insulators", "design": {"substrate": "RbPrSe2", "film": "CaI2", "fit": 1}, "method": "One abrupt interface between two stoichiometric slabs in vacuum, at 0 K, with the film strained to the substrate. Indices are on the axes of each space group's standard setting. Each crystal was relaxed beforehand in r²SCAN+rVV10 in VASP. The learned potential PET-MAD ranked its faces and endings, and with D3 chose the arrangement, and but for magnetic metals and some other magnets set the film's thinning and inner displacements and each slab's far face, which DFT holds as they are. r²SCAN+rVV10 in our DFT code (PAW, 480 eV, dipole correction) relaxed up to 6 Å on each side of the interface, and the same atoms of each slab alone, for up to three pairs of endings. The values are those of the pair with the highest work of separation less the cost of its two cuts, which is the potential's less what the bare slabs gain in DFT. Band edges are those of the unstrained bulk crystals in HSE06, plus any spin–orbit shift from r²SCAN in VASP, lined up by the atoms' potentials in each slab's middle, and followed to the interface along any field there.", "check_against_measurements": {"summary": "The valence offsets were compared with published measurements on 103 pairs, whatever face was measured, and the conduction offsets on 40, many of them derived from measured gaps. They were 0.91 and 0.93 eV off (root mean square). Half of the valence offsets were within 0.38 eV, but 19 missed by over 1 eV, and the worst by 3.9 eV. Sorted afterwards, those with a face that is said to be made neutral by a partly filled plane, or with a warning of a field, did no better than predicting no change, and those with a gap of over 6 eV were about 1.2 eV off. The work and the dipole are unchecked. About a fifth of the library was added after this comparison: most of its magnets, ordered alloys and semimetals, every crystal of over 24 atoms, and those with Pr, Nd or a noble gas.", "properties": {"valence offset": {"bar": "missed, with a mean error in a change of 0.92 eV, against a bar of 0.35 and 1.76 for predicting no change", "least_change_taken_as_resolved": "0.95 eV"}, "conduction offset": {"bar": "missed, with a mean error in a change of 0.70 eV, against a bar of 0.35 and 1.42 for predicting no change", "least_change_taken_as_resolved": "0.95 eV"}}}, "warnings": ["The 4f electrons of Pr are held in the core, as for a trivalent atom, by pslibrary's PAW files with an added f projector that was set by agreement with VASP.", "In real RbPrSe₂, 4f levels can lie inside this gap, which may then be narrower, and neither code has them.", "Nothing tests how far the two crystals would react in time, or whether this interface could be grown. Other faces, endings or oxygen contents can give very different values."], "caution": "Some of these results are doubtful; see the notes after them.", "substrate": {"formula": "RbPrSe2", "space_group": "R-3m", "lattice_lengths_A": [4.378, 4.378, 23.768], "face": "(0001)", "cells_in_the_ending": 2, "outer_planes_before_relaxing": "Rb, Se₂ at 2.3 Å", "on_the_relaxed_bare_face": "each element's outermost atom lies at a depth of 0.0 Å for Rb, 2.0 Å for Se and 3.6 Å for Pr", "hse06_gap_eV": 2.51, "r2scan_rvv10_gap_without_spin_orbit_coupling_eV": 2.19, "spin_orbit_coupling_included": true, "bare_ionisation_energy_eV": 2.3, "bare_electron_affinity_eV": -0.22}, "film": {"formula": "CaI2", "space_group": "P-3m1", "lattice_lengths_A": [4.473, 4.473, 6.988], "face": "(0001)", "cells_in_the_ending": 1, "outer_planes_before_relaxing": "I, Ca at 1.8 Å", "on_the_relaxed_bare_face": "each element's outermost atom lies at a depth of 0.0 Å for I and 1.8 Å for Ca", "note": "The lattice lengths are the unstrained crystal's, and the bare levels the strained film's.", "hse06_gap_eV": 4.28, "r2scan_rvv10_gap_without_spin_orbit_coupling_eV": 3.91, "spin_orbit_coupling_included": true, "bare_ionisation_energy_eV": 6.75, "bare_electron_affinity_eV": 2.47}, "fit": "2 cells of CaI₂(0001) on 2 of RbPrSe₂(0001), with [11-20] along [11-20], in 33.2 Å² and 42 atoms; the film is strained by −2.1% and −2.1% in the plane and +1.9% along its normal", "values": {"valence_offset_eV": -3.72, "conduction_offset_eV": -1.95, "work_of_separation_J_per_m2": 0.15, "shortest_distance_across_A": 3.87, "interface_dipole_eV": 0.74, "alignment": "staggered (type II), with the lower conduction edge in CaI₂ and the higher valence edge in RbPrSe₂"}, "standard_errors": {}, "definitions": {"valence_offset_eV": "The film's valence edge less the substrate's.", "conduction_offset_eV": "The film's conduction edge less the substrate's.", "work_of_separation_J_per_m2": "The energy to part the interface into two relaxed slabs, with the film still strained.", "shortest_distance_across_A": "The shortest distance between an atom of the substrate and one of the film.", "interface_dipole_eV": "How far joining raises the film's levels against the substrate's, from where a common vacuum level puts them."}, "search": ["the learned potential PET-MAD, with D3's dispersion, relaxed 32 placings, and has a work of separation of 0.35 J/m² for this one", "RbPrSe₂(0001) is made neutral by a partly filled outer plane, and ends, before relaxing and in 2 cells of its face, in Rb, Se₂ at 2.3 Å", "CaI₂ ends, before relaxing and in one cell of its face, in I, Ca at 1.8 Å", "the potential has no spin, and was given La in place of Pr"], "other_endings": [], "bonding": "shortest distance across 3.87 Å (I–Rb, the film's atom first); contacts within 1.17 times their covalent radii and 0.7 Å of both atoms' shortest: I–Rb 9.0 per nm² at 3.87–3.92 Å", "structure": {"cell_A": [[-2.189, 3.791, 0.0], [-6.567, -3.791, 0.0], [0.0, 0.0, 57.6]], "symbols": "Rb Se Se Pr Pr Se Se Rb Rb Se Se Pr Pr Se Se Rb Rb Se Se Pr Pr Se Se Rb I Ca I I Ca I I Ca I I Ca I I Ca I I Ca I", "substrate_atoms": 24, "positions_from_the_learned_potential_A": [[-4.41, -0.02, 6.82], [-6.57, -1.27, 8.88], [-2.19, -1.27, 8.84], [-2.17, 1.27, 10.48], [-4.4, -2.54, 10.51], [-4.38, 0.0, 12.13], [-8.76, 0.0, 12.13], [-4.38, 2.53, 14.47], [-6.57, -1.26, 14.47], [-6.57, 1.26, 16.81], [-2.19, 1.26, 16.81], [-8.76, 0.0, 18.43], [-4.38, 0.0, 18.43], [-4.38, 2.53, 20.06], [-6.57, -1.26, 20.06], [-2.19, 1.26, 22.39], [-6.57, 1.26, 22.39], [-4.39, -0.01, 24.65], [-8.72, 0.01, 24.66], [-6.56, -1.28, 26.36], [-4.35, 2.53, 26.29], [-2.18, 1.25, 27.87], [-6.52, 1.26, 27.93], [-4.32, -0.01, 30.06], [-4.25, -0.0, 50.78], [-4.25, 2.52, 48.97], [-6.44, 1.26, 47.15], [-4.26, -0.01, 43.7], [-4.26, 2.52, 41.88], [-6.44, 1.26, 40.06], [-4.28, -0.01, 36.56], [-4.26, 2.54, 34.81], [-6.48, 1.26, 32.97], [-8.63, -0.0, 50.78], [-6.44, -1.27, 48.97], [-2.06, 1.26, 47.15], [-8.63, -0.01, 43.7], [-6.44, -1.27, 41.88], [-2.06, 1.26, 40.06], [-8.65, 0.01, 36.6], [-6.49, -1.27, 34.83], [-2.08, 1.27, 32.95]], "relaxed_positions_A": [[-4.41, -0.02, 6.82], [-6.57, -1.27, 8.88], [-2.19, -1.27, 8.84], [-2.17, 1.27, 10.48], [-4.4, -2.54, 10.51], [-4.38, 0.0, 12.13], [-8.76, 0.0, 12.13], [-4.38, 2.53, 14.47], [-6.57, -1.26, 14.47], [-6.57, 1.26, 16.81], [-2.19, 1.26, 16.81], [-8.76, 0.0, 18.43], [-4.38, 0.0, 18.43], [-4.38, 2.53, 20.06], [-6.57, -1.26, 20.06], [-2.19, 1.26, 22.39], [-6.57, 1.26, 22.39], [-4.38, -0.01, 24.73], [-8.73, 0.01, 24.73], [-6.58, -1.28, 26.37], [-4.35, 2.54, 26.33], [-2.18, 1.26, 27.96], [-6.55, 1.26, 27.99], [-4.34, 0.0, 29.97], [-4.27, 0.0, 50.76], [-4.27, 2.53, 48.95], [-6.46, 1.26, 47.13], [-4.27, -0.0, 43.68], [-4.27, 2.53, 41.85], [-6.46, 1.26, 40.03], [-4.28, 0.0, 36.56], [-4.27, 2.54, 34.74], [-6.49, 1.26, 32.94], [-8.65, 0.0, 50.76], [-6.46, -1.26, 48.95], [-2.08, 1.26, 47.13], [-8.65, -0.0, 43.68], [-6.46, -1.27, 41.85], [-2.08, 1.26, 40.03], [-8.66, 0.0, 36.58], [-6.48, -1.27, 34.77], [-2.08, 1.27, 32.92]], "largest_force_eV_per_A": 0.015}, "notes_on_the_results": {"warnings": ["RbPrSe₂'s bare levels, and so the dipole, are those of its partly filled plane, and may be far from a real surface's. So may the line-up, where the crystals hardly bond."]}, "run_times": ["structure search with the learned potential PET-MAD and D3 (42 atoms): 87 s on 16 vCPUs (AMD EPYC).", "r²SCAN+rVV10 potentials and edges of a bulk crystal in our DFT code, 2 runs (3 to 4 atoms): 3 to 6 s each on 16 vCPUs (AMD EPYC).", "HSE06 band edges of a bulk crystal in our DFT code (4 atoms): 21 s on 16 vCPUs (AMD EPYC).", "HSE06 band edges of a bulk crystal in our DFT code (3 atoms): 5 s on 16 vCPUs (AMD EPYC).", "r²SCAN+rVV10 relaxation of a slab in our DFT code, 3 runs (18 to 42 atoms): 22 to 149 s each on 16 vCPUs (AMD EPYC).", "r²SCAN+rVV10 single point of a slab in our DFT code, 3 runs (18 to 42 atoms): 32 to 143 s each on 16 vCPUs (AMD EPYC)."]}